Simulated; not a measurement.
{"series": "Local modes of C_O–v_O in Hf₀.₅Zr₀.₅O₂ in hafnia's polar orthorhombic form, with Hf and Zr in alternate (001) planes, by charge", "what_changes": "the charge", "about": "These values are gathered from the members' own records, and the series may have further members that aren't given here. A pair of members is compared in the methods that have both. The methods disagree on it if two put it in opposite orders, each by more than any stated margin, and it's otherwise too close to tell if one is within that margin. Signs are counted likewise. A percentage is null where the mean size is within the margin. Agreement between methods doesn't show that they're right.", "quantities": [{"quantity": "the harmonic wavenumber of the highest local vibrational mode of the defect's light atoms and their neighbours, in cm⁻¹", "methods_and_checks": ["Plane-wave PAW DFT in VASP, by finite displacements, in cells of 64 to 224 sites. Each method relaxes the defect itself, on one fixed lattice. A mode counts as local only outside the host's phonon bands, so a defect with none may still vibrate faster than one whose mode lies in a gap between them. Another method's value is for the mode that is highest in r²SCAN, though it may not be that method's own highest. It's r²SCAN's value times their ratio, which may be from a smaller cell or fewer k-points. A small v is a vacancy. For modes of heavier atoms, r²SCAN passed a check against 45 measured lines in semiconductors, with none in an oxide. It found no mode for one. Its harmonic values of the rest were 2.0% off on average and 9% at worst, and its changes between defects in one host were 8% off, with the right sign in 269 of the 270 that were over 3%. HSE06 was about 2% off, and PBEsol and RPBE 3 to 4% too low."], "members": [{"member": "+2", "note": "In r²SCAN it lies 6% above the host's phonon bands, but so near them that the longest longitudinal optical waves, which the cell lacks, may reach it. The light atom with the largest share is C (80%), which is nearest to O at 1.57 Å and Zr at 2.17 Å.", "r²SCAN": 831.0, "HSE06": 849.0, "PBEsol": 826.0, "RPBE": 826.0}, {"member": "+3", "note": "In r²SCAN it lies 30% above the host's phonon bands. The light atom with the largest share is C (63%), which is nearest to O at 1.41 Å and Hf at 2.20 Å.", "r²SCAN": 1018.0, "HSE06": 1066.0, "PBEsol": 1043.0, "RPBE": 1007.0}], "agreement": {"margin": 10.0, "all methods": {"on_each_member's_sign": {"agree": 2, "disagree": 0}, "on_each_pair's_order": {"agree": 1, "disagree": 0}}, "HSE06 against r²SCAN": {"on_each_member's_sign": {"agree": 2, "disagree": 0}, "on_each_pair's_order": {"agree": 1, "disagree": 0}, "mean_difference": 33.0, "mean_absolute_difference_as_percent_of_the_mean_size": 3.6, "mean_absolute_difference_in_changes_between_members_as_percent_of_their_mean_size": 16.0}, "PBEsol against r²SCAN": {"on_each_member's_sign": {"agree": 2, "disagree": 0}, "on_each_pair's_order": {"agree": 1, "disagree": 0}, "mean_difference": 10.0, "mean_absolute_difference_as_percent_of_the_mean_size": 1.6, "mean_absolute_difference_in_changes_between_members_as_percent_of_their_mean_size": 16.0}, "RPBE against r²SCAN": {"on_each_member's_sign": {"agree": 2, "disagree": 0}, "on_each_pair's_order": {"agree": 1, "disagree": 0}, "mean_difference": -8.0, "mean_absolute_difference_as_percent_of_the_mean_size": 0.9, "mean_absolute_difference_in_changes_between_members_as_percent_of_their_mean_size": 3.2}}}]}